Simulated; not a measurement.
{"material": "P4mm PbTiO₃(210) on I4/mmm BaO₂(001)", "family": "junctions of semiconductors and insulators", "design": {"substrate": "BaO2", "film": "PbTiO3", "fit": 1}, "method": "One abrupt interface between two stoichiometric slabs in vacuum, at 0 K, with the film strained to the substrate. Indices are on the axes of each space group's standard setting. Each crystal was relaxed beforehand in r²SCAN+rVV10 in VASP. The learned potential PET-MAD ranked its faces and endings, and with D3 chose the arrangement, and but for magnetic metals and some other magnets set the film's thinning and inner displacements and each slab's far face, which DFT holds as they are. r²SCAN+rVV10 in our DFT code (PAW, 480 eV, dipole correction) relaxed up to 6 Å on each side of the interface, and the same atoms of each slab alone, for up to three pairs of endings. The values are those of the pair with the highest work of separation less the cost of its two cuts, which is the potential's less what the bare slabs gain in DFT. Band edges are those of the unstrained bulk crystals in HSE06, plus any spin–orbit shift from r²SCAN in VASP, lined up by the atoms' potentials in each slab's middle, and followed to the interface along any field there.", "check_against_measurements": {"summary": "The valence offsets were compared with published measurements on 103 pairs, whatever face was measured, and the conduction offsets on 40, many of them derived from measured gaps. They were 0.91 and 0.93 eV off (root mean square). Half of the valence offsets were within 0.38 eV, but 19 missed by over 1 eV, and the worst by 3.9 eV. Sorted afterwards, those with a face that is said to be made neutral by a partly filled plane, or with a warning of a field, did no better than predicting no change, and those with a gap of over 6 eV were about 1.2 eV off. The work and the dipole are unchecked. About a fifth of the library was added after this comparison: most of its magnets, ordered alloys and semimetals, every crystal of over 24 atoms, and those with Pr, Nd or a noble gas.", "properties": {"valence offset": {"bar": "missed, with a mean error in a change of 0.92 eV, against a bar of 0.35 and 1.76 for predicting no change", "least_change_taken_as_resolved": "0.95 eV"}, "conduction offset": {"bar": "missed, with a mean error in a change of 0.70 eV, against a bar of 0.35 and 1.42 for predicting no change", "least_change_taken_as_resolved": "0.95 eV"}}}, "known_limit": "Our DFT code often warns that a k-mesh, which is shifted off Γ, lacks the crystal's symmetry. For 107 bulk crystals with that warning, the HSE06 gaps were within 0.1 eV of VASP's. Its effect on the slabs is untested.", "warnings": ["Nothing tests how far the two crystals would react in time, or whether this interface could be grown. Other faces, endings or oxygen contents can give very different values."], "substrate": {"formula": "BaO2", "space_group": "I4/mmm", "lattice_lengths_A": [3.79, 3.79, 6.813], "face": "(001)", "cells_in_the_ending": 1, "outer_planes_before_relaxing": "O, Ba at 0.7 Å, O at 1.5 Å", "on_the_relaxed_bare_face": "each element's outermost atom lies at a depth of 0.0 Å for O and 0.8 Å for Ba", "hse06_gap_eV": 3.86, "r2scan_rvv10_gap_without_spin_orbit_coupling_eV": 2.68, "spin_orbit_coupling_included": true, "bare_ionisation_energy_eV": 5.54, "bare_electron_affinity_eV": 1.69}, "film": {"formula": "PbTiO3", "space_group": "P4mm", "lattice_lengths_A": [3.895, 3.895, 4.133], "face": "(210)", "cells_in_the_ending": 1, "outer_planes_before_relaxing": "TiO₂, PbO at 0.9 Å, TiO₂ at 1.7 Å, PbO at 2.6 Å", "on_the_relaxed_bare_face": "each element's outermost atom lies at a depth of 0.0 Å for O, 0.7 Å for Ti and 1.2 Å for Pb", "note": "The lattice lengths are the unstrained crystal's, and the bare levels the strained film's.", "hse06_gap_eV": 2.86, "r2scan_rvv10_gap_without_spin_orbit_coupling_eV": 2.0, "spin_orbit_coupling_included": true, "bare_ionisation_energy_eV": 6.1, "bare_electron_affinity_eV": 3.25}, "fit": "2 cells of PbTiO₃(210) on 5 of BaO₂(001), with [1-20] along [120], in 71.8 Å² and 200 atoms; the film is strained by +2.5% and −2.7% in the plane and +0.4% along its normal", "values": {"valence_offset_eV": 0.34, "conduction_offset_eV": -0.66, "work_of_separation_J_per_m2": 1.13, "shortest_distance_across_A": 1.9, "interface_dipole_eV": 0.91, "alignment": "straddling (type I), with the lower conduction edge in PbTiO₃ and the higher valence edge in PbTiO₃"}, "standard_errors": {}, "definitions": {"valence_offset_eV": "The film's valence edge less the substrate's.", "conduction_offset_eV": "The film's conduction edge less the substrate's.", "work_of_separation_J_per_m2": "The energy to part the interface into two relaxed slabs, with the film still strained.", "shortest_distance_across_A": "The shortest distance between an atom of the substrate and one of the film.", "interface_dipole_eV": "How far joining raises the film's levels against the substrate's, from where a common vacuum level puts them."}, "search": ["the learned potential PET-MAD, with D3's dispersion, relaxed 32 placings of 2 pairs of endings, and has a work of separation of 1.13 J/m² for this one", "BaO₂ ends, before relaxing and in one cell of its face, in O, Ba at 0.7 Å, O at 1.5 Å", "PbTiO₃ ends, before relaxing and in one cell of its face, in TiO₂, PbO at 0.9 Å, TiO₂ at 1.7 Å, PbO at 2.6 Å"], "other_endings": ["in the same DFT with PbTiO₃ ending in PbO, TiO₂ at 0.9 Å, PbO at 1.7 Å, TiO₂ at 2.6 Å, which ranks 0.55 J/m² behind: valence offset +0.21 eV, conduction offset −0.79 eV, dipole +0.71 eV and work of separation 0.60 J/m², with a bare ionisation energy of 6.05 eV for PbTiO₃ and Pb–O nearest across (its joined cell's furthest atom, of Pb, moved 1.16 Å)"], "bonding": "shortest distance across 1.90 Å (Ti–O, the film's atom first); contacts within 1.17 times their covalent radii and 0.7 Å of both atoms' shortest: Ti–O 2.8 per nm² at 1.90–2.14 Å, O–Ba 8.4 per nm² at 2.64–2.99 Å", "structure": {"cell_A": [[3.79, 7.581, 0.0], [-7.581, 3.79, 0.0], [0.0, 0.0, 51.84]], "symbols": "O Ba O O Ba O O Ba O O Ba O O Ba O O Ba O O Ba O O Ba O O Ba O O Ba O O Ba O O Ba O O Ba O O Ba O O Ba O O Ba O O Ba O O Ba O O Ba O O Ba O O Ba O O Ba O O Ba O O Ba O O Ba O O Ba O O Ba O O Ba O O Ba O O Ba O Pb O Ti O O Pb O Ti O O Pb O Ti O O Pb O Ti O O Pb O Ti O O Pb O Ti O O Pb O Ti O O Pb O Ti O O Pb O Ti O O Pb O Ti O O Pb O Ti O O Pb O Ti O O Pb O Ti O O Pb O Ti O O Pb O Ti O O Pb O Ti O O Pb O Ti O O Pb O Ti O O Pb O Ti O O Pb O Ti O O Pb O Ti O O Pb O Ti O O", "substrate_atoms": 90, "positions_from_the_learned_potential_A": [[-0.0, 7.57, 6.5], [-1.9, 5.67, 7.26], [-3.8, 3.78, 8.0], [-1.9, 5.69, 9.9], [-3.79, 3.78, 10.64], [-1.9, 5.69, 11.38], [-0.0, 7.58, 13.29], [-1.9, 5.69, 14.04], [-3.79, 3.79, 14.78], [-1.9, 5.69, 16.7], [-3.79, 3.79, 17.45], [-1.9, 5.69, 18.19], [-0.0, 7.58, 20.11], [-1.89, 5.71, 20.83], [-3.77, 3.81, 21.58], [-1.95, 5.72, 23.5], [-3.81, 3.74, 24.08], [-1.94, 5.61, 24.99], [-3.79, 3.78, 6.5], [-1.9, 9.46, 7.26], [-3.8, 7.57, 8.0], [-1.9, 9.48, 9.9], [-3.79, 7.57, 10.64], [-1.9, 9.48, 11.38], [-3.79, 3.79, 13.29], [-1.9, 9.48, 14.04], [-3.79, 7.58, 14.78], [-1.9, 9.48, 16.7], [-3.79, 7.58, 17.45], [-1.9, 9.48, 18.19], [-3.79, 3.79, 20.11], [-1.93, 9.47, 20.88], [-3.85, 7.53, 21.6], [-1.84, 9.43, 23.43], [-3.7, 7.71, 24.33], [-1.92, 9.58, 24.91], [-3.79, 7.57, 6.5], [-5.69, 5.67, 7.26], [3.78, 7.57, 8.0], [-5.69, 5.69, 9.9], [3.79, 7.57, 10.64], [-5.69, 5.69, 11.38], [-3.79, 7.58, 13.29], [-5.69, 5.69, 14.04], [-7.58, 3.79, 14.78], [-5.69, 5.69, 16.7], [0.0, 0.0, 17.45], [-5.69, 5.69, 18.19], [-3.79, 7.58, 20.11], [-5.69, 5.66, 20.77], [0.03, 0.07, 21.6], [-5.81, 5.59, 24.16], [3.58, 7.58, 25.03], [-5.27, 5.56, 25.5], [-3.79, 11.36, 6.5], [1.89, 5.67, 7.26], [-0.01, 3.78, 8.0], [1.89, 5.69, 9.9], [-0.0, 3.78, 10.64], [1.9, 5.69, 11.38], [3.79, 7.58, 13.29], [1.9, 5.69, 14.04], [0.0, 3.79, 14.78], [1.9, 5.69, 16.7], [0.0, 3.79, 17.45], [1.9, 5.69, 18.19], [3.79, 7.58, 20.11], [1.93, 5.71, 20.88], [0.01, 3.76, 21.59], [2.0, 5.75, 23.57], [0.01, 3.93, 24.13], [1.84, 5.59, 25.04], [-0.0, 3.78, 6.5], [-1.9, 1.88, 7.26], [-0.01, 7.57, 8.0], [-1.9, 1.9, 9.9], [-0.0, 7.57, 10.64], [-1.9, 1.9, 11.38], [-0.0, 3.79, 13.29], [-1.9, 1.9, 14.04], [0.0, 7.58, 14.78], [-1.9, 1.9, 16.7], [0.0, 7.58, 17.45], [-1.9, 1.9, 18.19], [-0.0, 3.79, 20.11], [-1.9, 1.85, 20.84], [0.02, 7.58, 21.6], [-1.78, 1.9, 23.88], [-0.08, 7.52, 24.4], [-2.38, 1.9, 25.24], [1.56, 4.27, 44.93], [-2.33, 1.91, 45.34], [-1.42, 2.86, 44.16], [0.31, 2.32, 44.28], [0.14, 6.93, 44.32], [3.4, 7.25, 44.1], [-0.95, 4.68, 43.78], [0.08, 6.07, 42.7], [1.62, 5.08, 42.75], [-2.15, 2.29, 42.57], [0.91, 2.67, 41.61], [0.47, 7.58, 41.67], [-2.23, 1.33, 40.86], [-0.64, 0.58, 40.82], [-0.69, 5.28, 40.9], [2.45, 5.68, 40.0], [-1.82, 3.04, 40.0], [-0.72, 4.41, 39.13], [0.86, 3.58, 39.13], [0.85, 8.34, 39.13], [0.17, 1.13, 38.25], [-0.3, 6.08, 38.25], [0.8, 7.44, 37.38], [2.37, 6.61, 37.38], [-1.42, 3.79, 37.38], [1.69, 4.16, 36.5], [-2.58, 1.53, 36.5], [-1.48, 2.89, 35.63], [0.1, 2.06, 35.63], [0.09, 6.82, 35.63], [3.21, 7.2, 34.75], [-1.06, 4.56, 34.75], [0.04, 5.92, 33.88], [1.61, 5.1, 33.88], [-2.18, 2.27, 33.88], [0.93, 2.65, 33.0], [0.46, 7.59, 33.0], [-2.23, 1.38, 32.13], [-0.66, 0.55, 32.13], [-0.66, 5.3, 32.13], [2.47, 5.66, 31.21], [-1.83, 3.04, 31.24], [-0.74, 4.4, 30.35], [0.84, 3.6, 30.32], [0.83, 8.34, 30.43], [0.12, 1.02, 29.6], [-0.34, 6.11, 29.59], [0.83, 7.31, 28.57], [2.41, 6.46, 28.68], [-1.43, 3.88, 28.6], [1.65, 4.26, 27.69], [-2.31, 1.39, 27.94], [-1.79, 2.83, 27.05], [-0.14, 2.7, 26.45], [0.11, 6.69, 27.04], [-2.23, 6.16, 44.93], [-6.12, 3.81, 45.34], [-5.21, 4.76, 44.16], [-3.48, 4.21, 44.28], [-3.65, 8.82, 44.32], [-0.39, 9.14, 44.1], [-4.74, 6.58, 43.78], [-3.71, 7.97, 42.7], [-2.17, 6.98, 42.75], [-5.94, 4.18, 42.57], [-2.88, 4.56, 41.61], [-3.32, 9.48, 41.67], [-6.02, 3.23, 40.86], [-4.43, 2.47, 40.82], [-4.48, 7.17, 40.9], [-1.34, 7.58, 40.0], [-5.61, 4.94, 40.0], [-4.51, 6.3, 39.13], [-2.93, 5.47, 39.13], [-2.94, 10.23, 39.13], [-3.62, 3.03, 38.25], [-4.09, 7.97, 38.25], [-2.99, 9.34, 37.38], [-1.42, 8.51, 37.38], [-5.21, 5.68, 37.38], [-2.1, 6.06, 36.5], [-6.37, 3.42, 36.5], [-5.27, 4.79, 35.63], [-3.69, 3.96, 35.63], [-3.7, 8.71, 35.63], [-0.58, 9.09, 34.75], [-4.85, 6.45, 34.75], [-3.75, 7.82, 33.88], [-2.18, 6.99, 33.88], [-5.97, 4.17, 33.88], [-2.86, 4.54, 33.0], [-3.34, 9.49, 33.0], [-6.02, 3.27, 32.13], [-4.45, 2.44, 32.13], [-4.45, 7.2, 32.13], [-1.35, 7.54, 31.25], [-5.63, 4.96, 31.24], [-4.48, 6.32, 30.41], [-2.94, 5.49, 30.41], [-2.93, 10.3, 30.37], [-3.71, 2.85, 29.66], [-4.07, 7.97, 29.59], [-3.06, 9.25, 28.46], [-1.45, 8.52, 28.67], [-5.14, 5.72, 28.55], [-2.02, 6.27, 27.73], [-6.42, 3.43, 27.55], [-5.12, 4.6, 27.13], [-3.52, 3.84, 26.88], [-3.69, 8.38, 27.01]], "relaxed_positions_A": [[-0.0, 7.57, 6.5], [-1.9, 5.67, 7.26], [-3.8, 3.78, 8.0], [-1.9, 5.69, 9.9], [-3.79, 3.78, 10.64], [-1.9, 5.69, 11.38], [0.0, 7.58, 13.29], [-1.9, 5.69, 14.04], [-3.79, 3.79, 14.78], [-1.9, 5.69, 16.7], [-3.79, 3.79, 17.45], [-1.9, 5.69, 18.19], [0.0, 7.58, 20.11], [-1.89, 5.71, 20.84], [-3.78, 3.81, 21.57], [-1.94, 5.72, 23.51], [-3.82, 3.75, 24.08], [-1.96, 5.6, 24.99], [-3.79, 3.78, 6.5], [-1.9, 9.46, 7.26], [-3.8, 7.57, 8.0], [-1.9, 9.48, 9.9], [-3.79, 7.57, 10.64], [-1.9, 9.48, 11.38], [-3.79, 3.79, 13.29], [-1.9, 9.48, 14.04], [-3.79, 7.58, 14.78], [-1.9, 9.48, 16.7], [-3.79, 7.58, 17.45], [-1.9, 9.48, 18.19], [-3.79, 3.79, 20.11], [-1.92, 9.47, 20.89], [-3.86, 7.52, 21.59], [-1.8, 9.39, 23.45], [-3.71, 7.72, 24.34], [-1.94, 9.61, 24.91], [-3.79, 7.57, 6.5], [-5.69, 5.67, 7.26], [3.78, 7.57, 8.0], [-5.69, 5.69, 9.9], [3.79, 7.57, 10.64], [-5.69, 5.69, 11.38], [-3.79, 7.58, 13.29], [-5.69, 5.69, 14.04], [-7.58, 3.79, 14.78], [-5.69, 5.69, 16.7], [0.0, 0.0, 17.45], [-5.69, 5.69, 18.19], [-3.79, 7.58, 20.11], [-5.7, 5.66, 20.78], [0.03, 0.06, 21.6], [-5.84, 5.57, 24.15], [3.56, 7.59, 25.11], [-5.27, 5.58, 25.49], [-3.79, 11.36, 6.5], [1.89, 5.67, 7.26], [-0.01, 3.78, 8.0], [1.89, 5.69, 9.9], [-0.0, 3.78, 10.64], [1.9, 5.69, 11.38], [3.79, 7.58, 13.29], [1.9, 5.69, 14.04], [0.0, 3.79, 14.78], [1.9, 5.69, 16.7], [0.0, 3.79, 17.45], [1.9, 5.69, 18.19], [3.79, 7.58, 20.11], [1.93, 5.72, 20.9], [0.01, 3.75, 21.58], [2.0, 5.74, 23.57], [0.01, 3.91, 24.12], [1.83, 5.59, 25.04], [-0.0, 3.78, 6.5], [-1.9, 1.88, 7.26], [-0.01, 7.57, 8.0], [-1.9, 1.9, 9.9], [-0.0, 7.57, 10.64], [-1.9, 1.9, 11.38], [0.0, 3.79, 13.29], [-1.9, 1.9, 14.04], [0.0, 7.58, 14.78], [-1.9, 1.9, 16.7], [0.0, 7.58, 17.45], [-1.9, 1.9, 18.19], [0.0, 3.79, 20.11], [-1.9, 1.85, 20.86], [0.02, 7.57, 21.59], [-1.78, 1.87, 23.87], [-0.07, 7.52, 24.42], [-2.38, 1.92, 25.22], [1.56, 4.27, 44.92], [-2.33, 1.92, 45.33], [-1.43, 2.87, 44.16], [0.31, 2.32, 44.27], [0.14, 6.93, 44.31], [3.4, 7.25, 44.1], [-0.95, 4.69, 43.78], [0.08, 6.08, 42.7], [1.62, 5.09, 42.75], [-2.15, 2.29, 42.57], [0.91, 2.67, 41.6], [0.47, 7.59, 41.66], [-2.23, 1.34, 40.85], [-0.64, 0.58, 40.81], [-0.69, 5.28, 40.9], [2.45, 5.69, 39.99], [-1.82, 3.05, 39.99], [-0.72, 4.41, 39.12], [0.86, 3.59, 39.12], [0.85, 8.34, 39.12], [0.17, 1.14, 38.24], [-0.3, 6.08, 38.24], [0.8, 7.45, 37.37], [2.37, 6.62, 37.37], [-1.42, 3.79, 37.38], [1.69, 4.17, 36.5], [-2.58, 1.53, 36.49], [-1.48, 2.9, 35.63], [0.1, 2.07, 35.62], [0.09, 6.82, 35.63], [3.2, 7.2, 34.75], [-1.06, 4.56, 34.75], [0.04, 5.93, 33.88], [1.61, 5.1, 33.88], [-2.18, 2.28, 33.88], [0.93, 2.65, 33.0], [0.45, 7.6, 33.0], [-2.23, 1.38, 32.13], [-0.66, 0.55, 32.13], [-0.66, 5.31, 32.13], [2.46, 5.67, 31.23], [-1.83, 3.05, 31.23], [-0.73, 4.41, 30.36], [0.85, 3.61, 30.32], [0.84, 8.35, 30.43], [0.12, 1.04, 29.6], [-0.33, 6.11, 29.58], [0.83, 7.32, 28.58], [2.42, 6.48, 28.67], [-1.42, 3.89, 28.59], [1.64, 4.27, 27.7], [-2.31, 1.4, 27.94], [-1.79, 2.84, 27.06], [-0.14, 2.68, 26.45], [0.13, 6.69, 27.03], [-2.23, 6.17, 44.92], [-6.12, 3.81, 45.33], [-5.22, 4.76, 44.16], [-3.48, 4.22, 44.27], [-3.65, 8.83, 44.31], [-0.39, 9.15, 44.1], [-4.74, 6.58, 43.78], [-3.71, 7.97, 42.7], [-2.17, 6.98, 42.75], [-5.94, 4.19, 42.57], [-2.88, 4.57, 41.6], [-3.32, 9.48, 41.66], [-6.02, 3.23, 40.85], [-4.44, 2.48, 40.81], [-4.48, 7.18, 40.9], [-1.34, 7.58, 39.99], [-5.61, 4.94, 39.99], [-4.51, 6.31, 39.12], [-2.94, 5.48, 39.12], [-2.94, 10.24, 39.12], [-3.62, 3.03, 38.24], [-4.09, 7.98, 38.24], [-2.99, 9.34, 37.37], [-1.42, 8.51, 37.37], [-5.21, 5.69, 37.38], [-2.1, 6.06, 36.5], [-6.37, 3.43, 36.49], [-5.27, 4.79, 35.63], [-3.69, 3.96, 35.62], [-3.7, 8.72, 35.63], [-0.59, 9.1, 34.75], [-4.85, 6.46, 34.75], [-3.75, 7.82, 33.88], [-2.18, 7.0, 33.88], [-5.97, 4.17, 33.88], [-2.86, 4.55, 33.0], [-3.34, 9.49, 33.0], [-6.03, 3.28, 32.13], [-4.45, 2.45, 32.13], [-4.46, 7.2, 32.13], [-1.35, 7.55, 31.25], [-5.62, 4.96, 31.23], [-4.48, 6.33, 30.41], [-2.94, 5.5, 30.39], [-2.92, 10.31, 30.37], [-3.7, 2.87, 29.66], [-4.07, 7.98, 29.59], [-3.07, 9.26, 28.47], [-1.45, 8.52, 28.66], [-5.14, 5.73, 28.54], [-2.0, 6.28, 27.74], [-6.4, 3.44, 27.56], [-5.11, 4.62, 27.12], [-3.52, 3.84, 26.86], [-3.7, 8.41, 27.01]], "largest_force_eV_per_A": 0.024}, "run_times": ["structure search with the learned potential PET-MAD and D3 (200 atoms): 802 s on 16 vCPUs (AMD EPYC).", "r²SCAN+rVV10 potentials and edges of a bulk crystal in our DFT code, 2 runs (3 to 5 atoms): 4 s each on 16 vCPUs (AMD EPYC, Intel Xeon).", "HSE06 band edges of a bulk crystal in our DFT code, 2 runs (3 to 5 atoms): 8 to 10 s each on 16 vCPUs (AMD EPYC).", "r²SCAN+rVV10 relaxation of a slab in our DFT code, 5 runs (90 to 200 atoms): 70 to 1,002 s each on 16 vCPUs (Intel Xeon).", "r²SCAN+rVV10 single point of a slab in our DFT code, 2 runs (200 atoms): 195 to 509 s each on 60 vCPUs (AMD EPYC, Intel Xeon).", "r²SCAN+rVV10 single point of a slab in our DFT code, 3 runs (90 to 110 atoms): 101 to 177 s each on 16 vCPUs (AMD EPYC, Intel Xeon)."]}